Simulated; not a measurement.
{"property": "segregation of a dopant, solute or vacancy to a planar fault", "host": "InN", "host_structure": "wurtzite", "fault": "I2 stacking fault on (0 0 0 1)", "guest": "Zr on a site of In, at a charge of +1", "series": ["Guests on sites of In at the I2 stacking fault on (0 0 0 1) in wurtzite InN"], "definition": "A segregation energy is that of the cell with the guest at a site, less that with it at the reference, 11.1 Å from the fault's middle. A negative one means that the fault binds the guest. The cell has a uniform background of opposite charge, and no free carriers. The record is for this charge alone, which needn't be the stable one. The fault is polar: in r²SCAN an electron's potential energy steps by −0.19 eV across it, as the height rises towards the cation face. So a positive guest lies 0.190 eV higher anywhere above the fault, until free carriers screen the step. Its energies are shifted to count from the crystal on the other side, with the repeated cell's own field taken out. Every method takes r²SCAN's step, so they agree more than they otherwise would.", "method": "r²SCAN, with plane waves and PAW, in a fixed periodic cell of 192 sites, in which the faults lie 23 Å apart and the guest 12.3 Å from its images. The learned potential PET-MAD, which knows no charge, relaxed 24 starts, with the guest or its neighbours pushed off each site. r²SCAN relaxed every atom, from each ideal site, shaken and without symmetry. The plane waves faded out smoothly about a cutoff of 510 eV, with Gaussian smearing of 0.01 eV, and energies are taken to zero width. The k-mesh was 2×2×1, shifted off Γ. The DFT code's search for lower electronic states ran on each final structure, and included magnetic ones. HSE06 and PBEsol repeated the main sites as single points on r²SCAN's structures, at 480 and 480 eV. The structures were scaled by 0.998 for PBEsol, which brings the pure host to that functional's own volume. There is no spin–orbit coupling, and no vibration or temperature. Neighbours are listed out to 2.64 Å, or to 1.22 times the nearest one's distance if that is more.", "known_errors": "No segregation energy has been checked against a measurement. Wider or longer cells moved ten guests' energies by 0.003 eV (3%) on average, and at most by 0.019. A search with about three times the starts, and harder shakes, changed one of 32 cases drawn at random by over 0.01 eV: an interstitial H, by 0.08. None of those guests had a lone pair.", "segregation_energy_on_the_site_nearest_the_fault's_middle_eV": {"r2SCAN": 0.173, "HSE06": 0.172, "PBEsol": 0.172}, "agreement": "The methods agree on the sign. They span 0.001, or 1% of their mean size.", "lowest_site_near_the_fault": {"height_ang": -5.39, "segregation_energy_eV": {"r2SCAN": 0.003, "HSE06": -0.002, "PBEsol": 0.009}}, "sites": [{"height_ang": 0.35, "segregation_energy_eV": {"r2SCAN": 0.173, "HSE06": 0.172, "PBEsol": 0.172}, "r2SCAN": {"without_the_guest": {"stacking": "cubic", "neighbours_ang": "3 N at 2.166, 1 N at 2.174", "bader_charge_e": 1.54}, "neighbours_ang": "4 N at 2.089", "move_off_the_site_ang": 0.0, "bader_charge_e": 2.3, "gap_on_a_mesh_that_misses_the_band_edges_eV": 1.07}}, {"height_ang": -2.53, "segregation_energy_eV": {"r2SCAN": 0.047, "HSE06": 0.043, "PBEsol": 0.056}, "r2SCAN": {"without_the_guest": {"stacking": "cubic", "neighbours_ang": "3 N at 2.164, 1 N at 2.174", "bader_charge_e": 1.55}, "neighbours_ang": "3 N at 2.088, 1 N at 2.094", "move_off_the_site_ang": 0.03, "bader_charge_e": 2.31, "gap_on_a_mesh_that_misses_the_band_edges_eV": 1.1}}, {"height_ang": 3.22, "segregation_energy_eV": {"r2SCAN": 0.23}, "r2SCAN": {"without_the_guest": {"stacking": "hexagonal", "neighbours_ang": "4 N at 2.165", "bader_charge_e": 1.54}, "neighbours_ang": "1 N at 2.080, 3 N at 2.090", "move_off_the_site_ang": 0.01, "bader_charge_e": 2.3, "gap_on_a_mesh_that_misses_the_band_edges_eV": 1.05}}, {"height_ang": -5.39, "segregation_energy_eV": {"r2SCAN": 0.003, "HSE06": -0.002, "PBEsol": 0.009}, "r2SCAN": {"without_the_guest": {"stacking": "hexagonal", "neighbours_ang": "3 N at 2.163, 1 N at 2.168", "bader_charge_e": 1.55}, "neighbours_ang": "1 N at 2.084, 3 N at 2.090", "move_off_the_site_ang": 0.02, "bader_charge_e": 2.31, "gap_on_a_mesh_that_misses_the_band_edges_eV": 1.14}}, {"height_ang": 8.95, "segregation_energy_eV": {"r2SCAN": 0.191}, "r2SCAN": {"without_the_guest": {"stacking": "hexagonal", "neighbours_ang": "3 N at 2.163, 1 N at 2.168", "bader_charge_e": 1.55}, "neighbours_ang": "1 N at 2.083, 3 N at 2.090", "move_off_the_site_ang": 0.02, "bader_charge_e": 2.31, "gap_on_a_mesh_that_misses_the_band_edges_eV": 1.07}}, {"height_ang": -11.12, "role": "the reference", "stands_at_eV": 0.0, "r2SCAN": {"without_the_guest": {"stacking": "hexagonal", "neighbours_ang": "3 N at 2.163, 1 N at 2.168", "bader_charge_e": 1.55}, "neighbours_ang": "1 N at 2.083, 3 N at 2.090", "move_off_the_site_ang": 0.02, "bader_charge_e": 2.31, "gap_on_a_mesh_that_misses_the_band_edges_eV": 1.11}}], "clean_fault_r2SCAN": {"energy_mJ_per_m2": 83.4, "expansion_along_the_normal_ang": 0.038, "volume_for_each_site_ang3": 15.62}, "perfect_crystal_r2SCAN": {"space_group": "P6_3mc (186)", "unstrained_cell_to_which_the_indices_refer": {"a_ang": 3.548, "b_ang": 3.548, "c_ang": 5.722, "alpha": 90.0, "beta": 90.0, "gamma": 120.0}, "bulk_modulus_at_fixed_shape_and_sites_GPa": 140, "unstrained_gap_eV": 0.08}, "structures_r2SCAN": {"about": "The atoms are those nearest the guest, in Å from it, with z along the fault's normal.", "cell_ang": [[10.643, -6.145, 0.0], [0.0, 12.289, 0.0], [-1.774, -1.024, 22.926]], "at_a_height_of_0.35_ang": ["Zr 0.000 0.000 0.000", "N -1.710 -0.988 -0.678", "N 0.000 1.975 -0.678", "N 1.710 -0.988 -0.678", "N -0.001 -0.001 2.091", "In 1.786 1.030 2.882", "In -1.788 1.030 2.882", "In -0.001 -2.064 2.882", "In -1.773 -1.023 -2.899", "In 1.776 -1.023 -2.899", "In 0.001 2.050 -2.899", "In 1.786 3.081 0.002", "In 3.561 0.007 0.002", "In -1.775 -3.087 0.002", "In -3.561 0.007 0.002", "In -1.786 3.081 0.002", "In 1.775 -3.088 0.002"], "at_the_reference": ["Zr 0.000 0.000 0.000", "N 0.000 0.000 2.083", "N 1.719 0.993 -0.653", "N 0.000 -1.986 -0.653", "N -1.719 0.993 -0.653", "N 0.000 0.000 -3.516", "In 1.783 1.029 -2.864", "In 0.000 -2.059 -2.864", "In -1.783 1.029 -2.864", "In 1.785 1.030 2.885", "In 0.000 -2.061 2.885", "In -1.784 1.030 2.884", "In 1.777 3.090 0.018", "In 3.564 -0.006 0.018", "In -1.787 -3.084 0.018", "In -3.564 -0.006 0.018", "In 1.787 -3.084 0.018", "In -1.777 3.090 0.018"]}, "run_times": ["r²SCAN relaxation of the perfect crystal, in the DFT code (4 atoms): 14 s on 8 vCPUs (AMD EPYC).", "r²SCAN relaxation of a fault, with single points of it and of the perfect crystal, in the DFT code, 2 runs (16 to 36 atoms): 78 to 188 s each on 16 vCPUs (AMD EPYC).", "a search of a guest's sites and forms on the learned potential PET-MAD (192 atoms): 80 s on 16 vCPUs (Intel Xeon).", "r²SCAN runs of the wide cell without a guest, in the DFT code, 2 runs (192 atoms): 65 to 160 s each on 16 vCPUs (AMD EPYC, Intel Xeon).", "r²SCAN relaxation and single point of a guest at one site, in the DFT code, 6 runs (192 atoms): 372 to 1,603 s each on 16 vCPUs (AMD EPYC, Intel Xeon).", "HSE06 single points on r²SCAN's structures, in the DFT code (192 atoms): 94 s on one H100.", "PBEsol search for the perfect crystal's volume, in the DFT code (4 atoms): 5 s on 8 vCPUs (AMD EPYC).", "PBEsol single points on r²SCAN's structures, in the DFT code, 4 runs (192 atoms): 182 to 304 s each on 16 vCPUs (AMD EPYC)."]}